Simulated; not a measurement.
{"formula": "Ba3MnN4", "space_group": "Pbca", "property": "Bader charges", "method": {"name": "r²SCAN, with Bader's analysis of the density", "program": "our DFT code", "known_error": "In our tests on over 100 crystals, our DFT code's and VASP's mean charges of an element differed by 0.01 e in the median, and by about 0.3 e at most, in perchlorates, where our DFT code's match a calculation with all the electrons."}, "notes": ["A Bader charge is not an oxidation state: in a salt it's usually smaller, and in an alloy it also counts how the atoms share the space.", "Our own script averages the atoms' charges, and gives any maximum of the density on a bond between two like atoms of a non-metal or metalloid to those atoms.", "Electrons between the atoms, as in an electride, count as an atom's unless the density has a maximum there.", "The remaining notes are on the crystal's structure and ground state.", "r²SCAN can give a metal moments that are too large, or that the real one lacks, and can choose the wrong order."], "caution": "The crystal's structure or ground state is in some doubt; see the notes after the results.", "values": {"mean_charges_e": {"Ba": 1.39, "Mn": 1.55, "N": -1.43}, "mean_basin_volumes_Å3": {"Ba": 26.0, "Mn": 7.9, "N": 17.8}}, "structure": {"cell": {"a": 10.188, "b": 11.74, "c": 10.511}, "sites": [["Ba", "8c", 0.0324, 0.1062, 0.1266], ["Ba", "8c", 0.1202, 0.645, 0.0296], ["Ba", "8c", 0.1971, 0.1186, 0.7287], ["Mn", "8c", 0.2007, 0.1127, 0.4046], ["N", "8c", 0.0811, 0.0184, 0.3521], ["N", "8c", 0.1291, 0.2197, 0.4911], ["N", "8c", 0.193, 0.5393, 0.5033], ["N", "8c", 0.2141, 0.6679, 0.2763]], "relaxed_in": "r²SCAN", "starting_structure": "a guess, made by putting other elements into another crystal's structure, and relaxing or resizing it with learned potentials"}, "ground_state": {"method": "r²SCAN", "program": "our DFT code", "energy_above_hull_meV_per_atom": 0, "magnetic_order": "ferromagnetic"}, "notes_on_the_results": {"notes": ["The remaining notes are on the crystal's structure and ground state.", "The ground state's Fermi level lies about 0.6 eV above a gap of about 0.9 eV, with 8 electrons between them for every 64 atoms.", "Without a U, r²SCAN may turn an insulating nitride with moments into a metal: in our tests HSE06 opened a gap of over 0.3 eV in 12 of 40 such metals."]}, "run_times": {"this_property": ["Our DFT code, r²SCAN single point with Bader charges (64 atoms, 96 k-points, spin-polarised): 6.8 min on 16 vCPUs (AMD EPYC)."]}}